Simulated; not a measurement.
{"material": "R-3m RbPrSe₂(10-14) on Pnnm OsSb₂(110)", "family": "junctions of semiconductors and insulators", "design": {"substrate": "OsSb2", "film": "RbPrSe2", "fit": 1}, "method": "One abrupt interface between two stoichiometric slabs in vacuum, at 0 K, with the film strained to the substrate. Indices are on the axes of each space group's standard setting. Each crystal was relaxed beforehand in r²SCAN+rVV10 in VASP. The learned potential PET-MAD ranked its faces and endings, and with D3 chose the arrangement, and but for magnetic metals and some other magnets set the film's thinning and inner displacements and each slab's far face, which DFT holds as they are. r²SCAN+rVV10 in our DFT code (PAW, 480 eV, dipole correction) relaxed up to 6 Å on each side of the interface, and the same atoms of each slab alone, for up to three pairs of endings. The values are those of the pair with the highest work of separation less the cost of its two cuts, which is the potential's less what the bare slabs gain in DFT. Band edges are those of the unstrained bulk crystals in HSE06, plus any spin–orbit shift from r²SCAN in VASP, lined up by the atoms' potentials in each slab's middle, and followed to the interface along any field there.", "check_against_measurements": {"summary": "The valence offsets were compared with published measurements on 103 pairs, whatever face was measured, and the conduction offsets on 40, many of them derived from measured gaps. They were 0.91 and 0.93 eV off (root mean square). Half of the valence offsets were within 0.38 eV, but 19 missed by over 1 eV, and the worst by 3.9 eV. Sorted afterwards, those with a face that is said to be made neutral by a partly filled plane, or with a warning of a field, did no better than predicting no change, and those with a gap of over 6 eV were about 1.2 eV off. The work and the dipole are unchecked. About a fifth of the library was added after this comparison: most of its magnets, ordered alloys and semimetals, every crystal of over 24 atoms, and those with Pr, Nd or a noble gas.", "properties": {"valence offset": {"bar": "missed, with a mean error in a change of 0.92 eV, against a bar of 0.35 and 1.76 for predicting no change", "least_change_taken_as_resolved": "0.95 eV"}, "conduction offset": {"bar": "missed, with a mean error in a change of 0.70 eV, against a bar of 0.35 and 1.42 for predicting no change", "least_change_taken_as_resolved": "0.95 eV"}}}, "warnings": ["The 4f electrons of Pr are held in the core, as for a trivalent atom, by pslibrary's PAW files with an added f projector that was set by agreement with VASP.", "In real RbPrSe₂, 4f levels can lie inside this gap, which may then be narrower, and neither code has them.", "Nothing tests how far the two crystals would react in time, or whether this interface could be grown. Other faces, endings or oxygen contents can give very different values."], "caution": "Some of these results are doubtful; see the notes after them.", "substrate": {"formula": "OsSb2", "space_group": "Pnnm", "lattice_lengths_A": [5.95, 6.703, 3.226], "face": "(110)", "cells_in_the_ending": 1, "outer_planes_before_relaxing": "Sb, Sb at 1.3 Å, Os₂ at 2.0 Å, Sb at 2.8 Å", "on_the_relaxed_bare_face": "each element's outermost atom lies at a depth of 0.0 Å for Sb and 1.6 Å for Os", "hse06_gap_eV": 0.88, "r2scan_rvv10_gap_without_spin_orbit_coupling_eV": 0.51, "spin_orbit_coupling_included": true, "bare_ionisation_energy_eV": 5.13, "bare_electron_affinity_eV": 4.24}, "film": {"formula": "RbPrSe2", "space_group": "R-3m", "lattice_lengths_A": [4.378, 4.378, 23.768], "face": "(10-14)", "cells_in_the_ending": 1, "outer_planes_before_relaxing": "RbPrSe, Se at 0.4 Å", "on_the_relaxed_bare_face": "each element's outermost atom lies at a depth of 0.0 Å for Rb, 0.0 Å for Se and 0.4 Å for Pr", "note": "The lattice lengths are the unstrained crystal's, and the bare levels the strained film's.", "hse06_gap_eV": 2.51, "r2scan_rvv10_gap_without_spin_orbit_coupling_eV": 2.19, "spin_orbit_coupling_included": true, "bare_ionisation_energy_eV": 5.04, "bare_electron_affinity_eV": 2.52}, "fit": "2 cells of RbPrSe₂(10-14) on 3 of OsSb₂(110), with [1-210] along [1-10], in 86.7 Å² and 138 atoms; the film is strained by +3.0% and +2.4% in the plane and −0.8% along its normal", "values": {"valence_offset_eV": -0.87, "conduction_offset_eV": 0.76, "work_of_separation_J_per_m2": 0.52, "shortest_distance_across_A": 2.74, "interface_dipole_eV": -0.96, "alignment": "straddling (type I), with the lower conduction edge in OsSb₂ and the higher valence edge in OsSb₂"}, "standard_errors": {}, "definitions": {"valence_offset_eV": "The film's valence edge less the substrate's.", "conduction_offset_eV": "The film's conduction edge less the substrate's.", "work_of_separation_J_per_m2": "The energy to part the interface into two relaxed slabs, with the film still strained.", "shortest_distance_across_A": "The shortest distance between an atom of the substrate and one of the film.", "interface_dipole_eV": "How far joining raises the film's levels against the substrate's, from where a common vacuum level puts them."}, "search": ["the learned potential PET-MAD, with D3's dispersion, relaxed 32 placings, and has a work of separation of 0.54 J/m² for this one", "OsSb₂ ends, before relaxing and in one cell of its face, in Sb, Sb at 1.3 Å, Os₂ at 2.0 Å, Sb at 2.8 Å", "RbPrSe₂ ends, before relaxing and in one cell of its face, in RbPrSe, Se at 0.4 Å", "the potential has no spin, and was given La in place of Pr"], "other_endings": [], "bonding": "shortest distance across 2.74 Å (Se–Sb, the film's atom first); contacts within 1.17 times their covalent radii and 0.7 Å of both atoms' shortest: Se–Sb 2.3 per nm² at 2.74–2.98 Å, Pr–Sb 3.5 per nm² at 3.36–3.51 Å, Rb–Sb 3.5 per nm² at 3.38–3.77 Å", "structure": {"cell_A": [[0.0, 8.963, 0.0], [-9.677, 0.0, 0.0], [0.0, 0.0, 53.76]], "symbols": "Sb Sb Os Os Sb Sb Sb Sb Os Os Sb Sb Sb Sb Os Os Sb Sb Sb Sb Os Os Sb Sb Sb Sb Os Os Sb Sb Sb Sb Os Os Sb Sb Sb Sb Os Os Sb Sb Sb Sb Os Os Sb Sb Sb Sb Os Os Sb Sb Sb Sb Os Os Sb Sb Sb Sb Os Os Sb Sb Sb Sb Os Os Sb Sb Sb Sb Os Os Sb Sb Sb Sb Os Os Sb Sb Sb Sb Os Os Sb Sb Se Rb Pr Se Se Rb Pr Se Se Rb Pr Se Se Rb Pr Se Se Rb Pr Se Se Rb Pr Se Se Rb Pr Se Se Rb Pr Se Se Rb Pr Se Se Rb Pr Se Se Rb Pr Se Se Rb Pr Se", "substrate_atoms": 90, "positions_from_the_learned_potential_A": [[-6.45, 3.89, 6.78], [-4.84, 8.83, 7.73], [-6.45, 6.88, 8.51], [-4.84, 2.43, 8.42], [-4.84, 4.96, 9.33], [-6.45, 1.86, 10.47], [-6.45, 7.96, 10.88], [-4.84, 4.85, 12.15], [-6.45, 2.89, 12.94], [-4.84, 7.37, 12.94], [-4.84, 0.92, 13.73], [-6.45, 6.82, 14.99], [-6.45, 3.97, 15.34], [-4.84, 0.9, 16.6], [-6.45, 7.9, 17.39], [-4.84, 3.42, 17.39], [-4.84, 5.93, 18.18], [-6.45, 2.87, 19.44], [-6.45, 0.02, 19.79], [-4.84, 5.92, 21.05], [-6.45, 3.95, 21.84], [-4.84, 8.43, 21.84], [-4.84, 1.98, 22.63], [-6.46, 7.81, 23.88], [-6.46, 4.97, 24.31], [-4.94, 1.86, 25.42], [-6.5, 8.84, 26.21], [-4.83, 4.39, 26.33], [-4.83, 6.98, 27.03], [-6.4, 3.48, 28.25], [-3.23, 3.89, 6.78], [-1.61, 8.83, 7.73], [-3.23, 6.88, 8.51], [-1.62, 2.43, 8.42], [-1.61, 4.96, 9.33], [-3.23, 1.86, 10.47], [-3.23, 7.96, 10.88], [-1.61, 4.85, 12.15], [-3.23, 2.89, 12.94], [-1.61, 7.37, 12.94], [-1.61, 0.92, 13.73], [-3.23, 6.82, 14.99], [-3.23, 3.97, 15.34], [-1.61, 0.9, 16.6], [-3.23, 7.9, 17.39], [-1.61, 3.42, 17.39], [-1.61, 5.93, 18.18], [-3.23, 2.87, 19.44], [-3.23, 0.02, 19.79], [-1.61, 5.92, 21.05], [-3.23, 3.95, 21.84], [-1.61, 8.43, 21.84], [-1.61, 1.98, 22.63], [-3.22, 7.87, 23.91], [-3.22, 4.99, 24.29], [-1.5, 1.86, 25.42], [-3.22, 0.06, 26.27], [-1.62, 4.39, 26.35], [-1.6, 6.99, 27.06], [-3.23, 2.69, 27.77], [-0.0, 3.89, 6.78], [-8.07, 8.83, 7.73], [-0.0, 6.88, 8.51], [-8.07, 2.43, 8.42], [-8.06, 4.96, 9.33], [-0.0, 1.86, 10.47], [-0.0, 7.96, 10.88], [-8.06, 4.85, 12.15], [0.0, 2.89, 12.94], [-8.06, 7.37, 12.94], [-8.06, 0.92, 13.73], [0.0, 6.82, 14.99], [0.0, 3.97, 15.34], [-8.06, 0.9, 16.6], [0.0, 7.9, 17.39], [-8.06, 3.42, 17.39], [-8.06, 5.93, 18.18], [0.0, 2.87, 19.44], [0.0, 0.02, 19.79], [-8.06, 5.92, 21.05], [0.0, 3.95, 21.84], [-8.06, 8.43, 21.84], [-8.06, 1.98, 22.63], [-9.67, 7.82, 23.89], [-9.67, 4.98, 24.32], [-8.05, 1.91, 25.53], [-9.62, 8.85, 26.21], [-8.07, 4.45, 26.39], [-8.06, 6.97, 27.36], [-0.03, 3.43, 28.21], [-1.41, 2.45, 46.98], [-4.23, 4.69, 46.91], [-9.18, 4.69, 46.62], [-7.07, 2.45, 46.63], [-8.99, 4.69, 43.73], [-2.1, 2.44, 43.64], [-6.88, 2.45, 43.65], [-4.83, 4.69, 43.48], [-6.86, 2.46, 40.61], [-9.62, 4.68, 40.44], [-4.78, 4.68, 40.43], [-2.71, 2.42, 40.26], [-4.76, 4.7, 37.44], [-7.52, 2.44, 37.27], [-2.68, 2.43, 37.26], [-0.61, 4.66, 37.09], [-2.61, 2.44, 34.3], [-5.39, 4.68, 34.05], [-0.56, 4.69, 34.03], [-8.17, 2.45, 33.94], [-0.42, 4.72, 30.99], [-3.28, 2.29, 31.13], [-8.04, 7.02, 30.87], [-6.03, 4.75, 30.71], [-1.41, 6.93, 46.98], [-4.23, 0.21, 46.91], [-9.18, 0.21, 46.62], [-7.07, 6.93, 46.63], [-8.99, 0.21, 43.73], [-2.1, 6.93, 43.64], [-6.88, 6.93, 43.65], [-4.83, 0.21, 43.48], [-6.86, 6.94, 40.61], [-9.62, 0.2, 40.44], [-4.78, 0.19, 40.43], [-2.71, 6.9, 40.26], [-4.76, 0.21, 37.44], [-7.52, 6.92, 37.27], [-2.68, 6.92, 37.26], [-0.61, 0.18, 37.09], [-2.63, 6.91, 34.21], [-5.41, 0.15, 34.12], [-0.55, 0.17, 34.07], [-8.17, 6.89, 33.89], [-0.45, 0.21, 31.1], [-3.19, 6.92, 30.57], [-8.02, 2.34, 30.98], [-6.03, 0.18, 30.84]], "relaxed_positions_A": [[-6.45, 3.89, 6.78], [-4.84, 8.83, 7.73], [-6.45, 6.88, 8.51], [-4.84, 2.43, 8.42], [-4.84, 4.96, 9.33], [-6.45, 1.86, 10.47], [-6.45, 7.96, 10.88], [-4.84, 4.85, 12.15], [-6.45, 2.89, 12.94], [-4.84, 7.37, 12.94], [-4.84, 0.92, 13.73], [-6.45, 6.82, 14.99], [-6.45, 3.97, 15.34], [-4.84, 0.9, 16.6], [-6.45, 7.9, 17.39], [-4.84, 3.42, 17.39], [-4.84, 5.93, 18.18], [-6.45, 2.87, 19.44], [-6.45, 0.02, 19.79], [-4.84, 5.92, 21.05], [-6.45, 3.95, 21.84], [-4.84, 8.43, 21.84], [-4.84, 1.98, 22.63], [-6.46, 7.83, 23.89], [-6.46, 4.99, 24.28], [-4.93, 1.9, 25.43], [-6.47, 8.87, 26.19], [-4.87, 4.45, 26.32], [-4.83, 7.01, 27.1], [-6.42, 3.49, 28.22], [-3.23, 3.89, 6.78], [-1.61, 8.83, 7.73], [-3.23, 6.88, 8.51], [-1.62, 2.43, 8.42], [-1.61, 4.96, 9.33], [-3.23, 1.86, 10.47], [-3.23, 7.96, 10.88], [-1.61, 4.85, 12.15], [-3.23, 2.89, 12.94], [-1.61, 7.37, 12.94], [-1.61, 0.92, 13.73], [-3.23, 6.82, 14.99], [-3.23, 3.97, 15.34], [-1.61, 0.9, 16.6], [-3.23, 7.9, 17.39], [-1.61, 3.42, 17.39], [-1.61, 5.93, 18.18], [-3.23, 2.87, 19.44], [-3.23, 0.02, 19.79], [-1.61, 5.92, 21.05], [-3.23, 3.95, 21.84], [-1.61, 8.43, 21.84], [-1.61, 1.98, 22.63], [-3.23, 7.87, 23.9], [-3.22, 5.0, 24.28], [-1.52, 1.9, 25.43], [-3.23, 0.04, 26.24], [-1.58, 4.45, 26.34], [-1.61, 7.02, 27.12], [-3.23, 2.81, 27.72], [-0.0, 3.89, 6.78], [-8.07, 8.83, 7.73], [-0.0, 6.88, 8.51], [-8.07, 2.43, 8.42], [-8.06, 4.96, 9.33], [-0.0, 1.86, 10.47], [-0.0, 7.96, 10.88], [-8.06, 4.85, 12.15], [0.0, 2.89, 12.94], [-8.06, 7.37, 12.94], [-8.06, 0.92, 13.73], [0.0, 6.82, 14.99], [0.0, 3.97, 15.34], [-8.06, 0.9, 16.6], [0.0, 7.9, 17.39], [-8.06, 3.42, 17.39], [-8.06, 5.93, 18.18], [0.0, 2.87, 19.44], [0.0, 0.02, 19.79], [-8.06, 5.92, 21.05], [0.0, 3.95, 21.84], [-8.06, 8.43, 21.84], [-8.06, 1.98, 22.63], [-9.67, 7.83, 23.89], [-9.67, 4.99, 24.29], [-8.06, 1.93, 25.54], [-9.66, 8.88, 26.2], [-8.07, 4.5, 26.37], [-8.07, 7.01, 27.28], [-0.01, 3.46, 28.19], [-1.32, 2.43, 46.84], [-4.14, 4.67, 46.78], [-9.08, 4.68, 46.48], [-6.97, 2.43, 46.49], [-8.89, 4.67, 43.59], [-2.01, 2.42, 43.5], [-6.79, 2.43, 43.52], [-4.74, 4.67, 43.34], [-6.76, 2.44, 40.48], [-9.53, 4.66, 40.3], [-4.69, 4.66, 40.3], [-2.61, 2.4, 40.12], [-4.66, 4.68, 37.31], [-7.43, 2.42, 37.13], [-2.59, 2.41, 37.13], [-0.51, 4.64, 36.95], [-2.55, 2.42, 34.18], [-5.34, 4.67, 33.95], [-0.51, 4.66, 33.94], [-8.14, 2.43, 33.82], [-0.44, 4.71, 30.87], [-3.3, 2.22, 31.04], [-8.08, 7.03, 30.79], [-6.09, 4.74, 30.63], [-1.32, 6.91, 46.84], [-4.14, 0.19, 46.78], [-9.08, 0.19, 46.48], [-6.97, 6.91, 46.49], [-8.89, 0.19, 43.59], [-2.01, 6.91, 43.5], [-6.79, 6.91, 43.52], [-4.74, 0.19, 43.34], [-6.76, 6.92, 40.48], [-9.53, 0.18, 40.3], [-4.69, 0.17, 40.3], [-2.61, 6.88, 40.12], [-4.66, 0.2, 37.31], [-7.43, 6.9, 37.13], [-2.59, 6.9, 37.13], [-0.51, 0.16, 36.95], [-2.57, 6.88, 34.1], [-5.36, 0.12, 34.01], [-0.51, 0.14, 33.97], [-8.15, 6.87, 33.78], [-0.47, 0.19, 31.0], [-3.21, 6.91, 30.5], [-8.05, 2.28, 30.9], [-6.08, 0.16, 30.77]], "largest_force_eV_per_A": 0.063}, "notes_on_the_results": {"warnings": ["Alone, the slab of OsSb₂ has states deep in its gap, as a face that isn't fully reconstructed does. Its bare levels, the dipole and the work may therefore be far from a real surface's, and so may the line-up where the crystals hardly bond.", "The joined cell has next to no gap in r²SCAN, so the offsets depend on how the states there are filled.", "The joined cell has rearranged, moving an atom of Sb in OsSb₂ by 1.3 Å, and another search could end elsewhere."]}, "run_times": ["structure search with the learned potential PET-MAD and D3 (138 atoms): 267 s on 16 vCPUs (AMD EPYC).", "r²SCAN+rVV10 potentials and edges of a bulk crystal in our DFT code, 2 runs (4 to 6 atoms): 4 to 6 s each on 16 vCPUs (AMD EPYC).", "HSE06 band edges of a bulk crystal in our DFT code (6 atoms): 11 s on 16 vCPUs (AMD EPYC).", "HSE06 band edges of a bulk crystal in our DFT code (4 atoms): 21 s on 16 vCPUs (AMD EPYC).", "r²SCAN+rVV10 relaxation of a slab in our DFT code, 3 runs (48 to 138 atoms): 50 to 738 s each on 16 vCPUs (Intel Xeon).", "r²SCAN+rVV10 single point of a slab in our DFT code, 3 runs (48 to 138 atoms): 73 to 426 s each on 16 vCPUs (Intel Xeon)."]}